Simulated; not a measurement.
{"formula": "Ra2Eu(BO3)2", "space_group": "C2/m", "property": "magnetic ground state among collinear orders", "method": {"name": "r²SCAN", "program": "dft", "known_error": "On compounds whose moments are Eu's in our tests, it told rightly whether a magnet has a net moment or is an antiferromagnet in 40 of 65, gave a net moment to 25 of the 51 antiferromagnets, and gave moments to all 6 that have no magnetic order."}, "notes": ["The moments are spins alone, and a site's is that within a sphere whose radius is about 0.4 of its atom's shortest bond.", "The values with spin–orbit coupling rest on a further run, with no atom moved and the spins started along c. All the others leave it out.", "The polarisation is averaged over about 0.1 eV.", "Nearly all the compounds of Ra from which the hull is built are copies of like elements' compounds, so a missing competing phase is likelier than usual.", "r²SCAN can make the volume of a compound of divalent Eu 5% too small.", "r²SCAN can choose the wrong magnetic order in a metal."], "caution": "Some of these results are doubtful; see the notes after them.", "structure": {"cell": {"a": 10.032, "b": 5.581, "c": 6.982, "beta": 119.96}, "sites": [["Ra", "4i", 0.2103, 0, 0.6859], ["Eu", "2a", 0, 0, 0], ["B", "4i", 0.4403, 0, 0.2483], ["O", "4i", 0.2839, 0, 0.1738], ["O", "8j", 0.0189, 0.2852, 0.2804]], "relaxed_in": "r²SCAN", "starting_structure": "a guess, made by putting other elements into another crystal's structure, with its cell estimated from like compounds, by learned potentials and a fit to DFT's volumes"}, "values": {"magnetic_order": "ferromagnetic", "kind_of_order_is_decided_in_this_method": false, "net_moment_μB_per_formula_unit": 7.0, "magnetisation_T": 0.48, "site_moments_μB": {"Eu": 6.7}, "spin_polarisation_at_fermi_level_percent": 93, "with_spin_orbit": {"sizes_of_spin_moments_μB": {"Eu": 6.66}, "net_spin_moment_μB_per_formula_unit": 6.96}, "without_it_on_the_same_k_points": {"sizes_of_spin_moments_μB": {"Eu": 6.7}, "net_spin_moment_μB_per_formula_unit": 7.0}, "list_of_orders": [{"order": "parallel spins", "energy_meV_per_magnetic_atom": 0}, {"order": "spins opposed in all of the Eu–Eu pairs at 5.58 Å, half at 5.74 Å, half at 6.84 Å and none at 6.98 Å", "energy_meV_per_magnetic_atom": 0.9}, {"order": "spins opposed in none of the Eu–Eu pairs at 5.58 Å, none at 5.74 Å, all at 6.84 Å and all at 6.98 Å", "energy_meV_per_magnetic_atom": 1.0}, {"order": "spins opposed in none of the Eu–Eu pairs at 5.58 Å, all at 5.74 Å, all at 6.84 Å and none at 6.98 Å", "energy_meV_per_magnetic_atom": 1.1}]}, "ground_state": {"method": "r²SCAN", "program": "dft", "energy_above_hull_meV_per_atom": 0}, "notes_on_the_results": {"notes": ["By their coarse meshes of k-points, the list's energies can be several meV off.", "The magnetic order is undecided, since the lowest states are too close to rank with confidence. One of them has opposed spins and no net moment, and the values are for another.", "This is the lowest state found from six collinear starts. The list's distances and energies, per Eu, are from rougher runs with fewer k-points, on the structure relaxed from parallel spins. With the full k-points, and relaxed only where that promised a gain, the best other state lies 0.5 meV per Eu higher. The list leaves out further states, from +1.1 up.", "The minority spin has a gap of 4.42 eV, with the Fermi level within 0.05 eV of its upper edge. r²SCAN puts europium's filled 4f states too high, which often closes a gap, and then makes its magnetic order and spin polarisation unreliable. In that functional the crystal's electrons nearly fill whole bands, so the real one may well be a semiconductor.", "Spin–orbit coupling takes the ground state's density of states at the Fermi level from 0.04 to 0.00 per eV per atom."]}}